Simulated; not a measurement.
{"title": "Ordered monolayers of R–C≡CH (R = butyl) on bare TiN(100)", "method": "Plane-wave PAW DFT in VASP 6.6.1, at 0 K with no vibrations. rev-vdW-DF2 relaxed the structures, and r²SCAN+rVV10, optB88-vdW and BEEF-vdW are single points on those. The three vdW-DFs use VASP's recommended PAW datasets at 500 eV, and r²SCAN+rVV10 harder ones at 600 eV. The single points have real-space projectors, a dipole correction and on a metal a finer mesh of k-points than the relaxations. Smearing is Gaussian, of 0.15 eV on a metal and otherwise 0.03, and energies are extrapolated to none. At each density, rigid molecules with extended chains were packed from random starts, the learned potential PET-MAD-S with D3 relaxed and varied the best of those, and DFT relaxed the lowest few. The free molecule is the lowest of up to four conformers, with its chain extended. Where a layer seemed to lie too high it had a further start, which was built from a like layer with another tail or on a like face, or came from a longer search on the potential.", "known_errors": "This kind of calculation missed our marks against measured monolayers, each of which was compared at its measured density, or else at the one with the lowest energy per molecule. For 33 layers the change of work function was off by 0.5 to 0.6 eV (69 to 87%, by the functional), mostly too negative, which is about as poor as guessing one value. Only 8 of those were measured from a clean face, and there rev-vdW-DF2 was off by 0.4 eV (56%). The tilts of 22 were off by 23° (109%), mostly too large. The thicknesses of 13 were off by 18%, and the densities of 18 by 19%, both mostly too small. The energies are unchecked. A second, harder search of 55 random layers found a packing over 0.1 eV lower for 3 of them, by up to 0.3 eV (16%). It moved their changes of work function, which depend strongly on the packing, by about 0.14 eV (12%) on average, and by up to 1.6 eV. Finer k-points moved 16 layers' energies by at most 0.02 eV (0.3% on average). The layer is a perfect crystal with at most three molecules in its cell, on a flat face. So small a cell can space the heads unevenly, which overstates a layer's crowding. A real layer has disordered chains, domains and pinholes, and may rebuild the face, as thiolates do on Cu, Ag and Au by binding adatoms. The search started from the stated form of the head, with acidic protons free to move, so another form may be lower. No barrier to forming the layer, or to its falling apart, was calculated. The energies leave out the entropy that a gas loses on binding, and any solvent, so they don't by themselves say which density forms. ", "face": {"name": "bare TiN(100)", "made": "The slab was cut from the bulk crystal, with 4 atomic layers. The lowest 2 are held at the bulk's places. It keeps the lattice constants of r²SCAN+rVV10, and was relaxed again in each layer's own cell."}, "molecule": {"formula": "C₆H₁₀", "smiles": "C#CCCCC", "R": "butyl"}, "equation": "R–C≡CH → RCC* + ½ H₂", "notation": "* marks what is on the face, and a negative energy is downhill from the clean face and the gas. A tilt is from the face's normal, and the thickness runs from the clean face's highest atom to each molecule's highest, both other than H, and is averaged over the cell's molecules. The change of work function is that of the vacuum level over the face, against that under the slab.", "layers": [{"molecules_per_nm²": 4.48, "area_per_molecule_Å²": 22.3, "molecules_in_the_cell": 2, "k_points": "4×10", "energy_of_the_equation_per_molecule_eV": {"rev-vdW-DF2": -0.57, "r²SCAN+rVV10": -0.75, "optB88-vdW": -0.82, "BEEF-vdW": -0.51}, "energy_per_area_in_rev-vdW-DF2_eV_per_nm²": -2.6, "change_of_work_function_eV": {"rev-vdW-DF2": 0.63, "r²SCAN+rVV10": 0.81, "optB88-vdW": 0.69, "BEEF-vdW": 0.79}, "work_function_of_the_clean_slab_eV": {"rev-vdW-DF2": 3.19, "r²SCAN+rVV10": 2.79, "optB88-vdW": 3.18, "BEEF-vdW": 3.14}, "tilt_of_each_tail_degrees": [46, 41], "thickness_Å": 7.3, "gauche_bonds_within_the_cell's_tails": 0, "each_molecule's_bonds_to_the_face_Å": ["C–Ti 2.07", "C–Ti 2.07"], "packings_relaxed_with_the_potential": 80, "DFT's_other_packings_above_it_eV_per_molecule": [0.02, 0.08, 0.12]}, {"molecules_per_nm²": 3.74, "area_per_molecule_Å²": 26.8, "molecules_in_the_cell": 1, "k_points": "7×10", "energy_of_the_equation_per_molecule_eV": {"rev-vdW-DF2": -0.65, "r²SCAN+rVV10": -0.88, "optB88-vdW": -0.9, "BEEF-vdW": -0.3}, "energy_per_area_in_rev-vdW-DF2_eV_per_nm²": -2.4, "change_of_work_function_eV": {"rev-vdW-DF2": 0.44, "r²SCAN+rVV10": 0.58, "optB88-vdW": 0.48, "BEEF-vdW": 0.6}, "work_function_of_the_clean_slab_eV": {"rev-vdW-DF2": 3.2, "r²SCAN+rVV10": 2.79, "optB88-vdW": 3.2, "BEEF-vdW": 3.15}, "tilt_of_each_tail_degrees": [124], "thickness_Å": 5.0, "gauche_bonds_within_the_cell's_tails": 1, "each_molecule's_bonds_to_the_face_Å": ["C–Ti 2.09"], "packings_relaxed_with_the_potential": 53, "DFT's_other_packings_above_it_eV_per_molecule": [0.07, 0.07]}, {"molecules_per_nm²": 3.2, "area_per_molecule_Å²": 31.2, "molecules_in_the_cell": 2, "k_points": "5×6", "energy_of_the_equation_per_molecule_eV": {"rev-vdW-DF2": -0.67, "r²SCAN+rVV10": -0.88, "optB88-vdW": -0.91, "BEEF-vdW": -0.46}, "energy_per_area_in_rev-vdW-DF2_eV_per_nm²": -2.1, "change_of_work_function_eV": {"rev-vdW-DF2": 0.73, "r²SCAN+rVV10": 0.89, "optB88-vdW": 0.78, "BEEF-vdW": 0.87}, "work_function_of_the_clean_slab_eV": {"rev-vdW-DF2": 3.19, "r²SCAN+rVV10": 2.79, "optB88-vdW": 3.19, "BEEF-vdW": 3.15}, "tilt_of_each_tail_degrees": [97, 76], "thickness_Å": 4.8, "gauche_bonds_within_the_cell's_tails": 0, "each_molecule's_bonds_to_the_face_Å": ["C–Ti 2.11", "C–Ti 2.08"], "packings_relaxed_with_the_potential": 63, "DFT's_other_packings_above_it_eV_per_molecule": [0.02, 0.08]}], "between_the_densities": {"molecules_per_nm²_with_the_lowest_energy_per_molecule": {"rev-vdW-DF2": 3.2, "r²SCAN+rVV10": 3.2, "optB88-vdW": 3.2, "BEEF-vdW": 4.48}, "one_density_is_within_0.05_eV_of_the_lowest_in_every_method": false, "energy_of_each_added_molecule_eV": {"from 3.20 to 3.74 per nm²": {"rev-vdW-DF2": -0.5, "r²SCAN+rVV10": -0.9, "optB88-vdW": -0.8, "BEEF-vdW": 0.6}, "from 3.74 to 4.48 per nm²": {"rev-vdW-DF2": -0.2, "r²SCAN+rVV10": -0.1, "optB88-vdW": -0.4, "BEEF-vdW": -1.6}}, "note": "An added molecule's energy is a small difference between two layers, which magnifies their errors several times."}, "structure_of_one_layer": {"molecules_per_nm²": 4.48, "cell_Å": [[-0.0, 10.77, 0.0], [-4.142, -0.828, 0.0], [0.0, 0.0, 36.0]], "atoms_Å": ["Ti -0.41 2.07 1.00 held", "N -2.49 1.66 1.00 held", "Ti -2.49 1.66 3.11 held", "N -0.41 2.07 3.11 held", "Ti -0.41 2.07 5.23", "N -2.49 1.65 5.25", "Ti -2.50 1.66 7.50", "N -2.91 3.74 7.35", "Ti -2.90 3.73 1.00 held", "N -0.83 4.14 1.00 held", "Ti -0.83 4.14 3.11 held", "N -2.90 3.73 3.11 held", "Ti -2.90 3.70 5.23", "N -0.83 4.14 5.25", "Ti -0.83 4.13 7.25", "N -1.25 6.20 7.34", "Ti -3.73 7.87 1.00 held", "N -1.66 8.28 1.00 held", "Ti -1.66 8.28 3.11 held", "N -3.73 7.87 3.11 held", "Ti -3.73 7.88 5.23", "N -1.66 8.29 5.25", "Ti -1.67 8.28 7.50", "N -2.08 -0.42 7.35", "Ti -2.07 -0.41 1.00 held", "N 0.00 0.00 1.00 held", "Ti 0.00 0.00 3.11 held", "N -2.07 -0.41 3.11 held", "Ti -2.07 -0.41 5.24", "N -0.00 0.00 5.25", "Ti -0.00 0.00 7.27", "N -0.41 2.07 7.32", "Ti -1.24 6.21 1.00 held", "N -3.31 5.80 1.00 held", "Ti -3.31 5.80 3.11 held", "N -1.24 6.21 3.11 held", "Ti -1.25 6.24 5.23", "N -3.32 5.80 5.25", "Ti -3.32 5.81 7.25", "N -3.72 7.87 7.32", "C -2.33 1.76 9.56", "C -1.94 1.87 10.72", "C -1.42 2.01 12.08", "C -1.38 3.47 12.59", "C -0.92 3.53 14.05", "C -0.83 4.96 14.59", "H -2.03 1.40 12.77", "H -0.40 1.59 12.11", "H -0.71 4.05 11.94", "H -2.39 3.92 12.49", "H 0.06 3.03 14.14", "H -1.62 2.94 14.67", "H -1.80 5.48 14.50", "H -0.08 5.54 14.03", "H -0.54 4.97 15.65", "C -1.42 -2.63 9.55", "C -0.91 -2.78 10.66", "C -0.27 -2.87 11.97", "C -0.14 -1.50 12.66", "C 0.48 -1.61 14.05", "C 0.59 -0.26 14.75", "H -0.84 -3.56 12.62", "H 0.73 -3.32 11.84", "H 0.48 -0.85 12.01", "H -1.13 -1.04 12.71", "H 1.48 -2.08 13.98", "H -0.13 -2.30 14.67", "H -0.40 0.20 14.90", "H 1.19 0.45 14.15", "H 1.07 -0.35 15.74"]}, "run_times": ["rev-vdW-DF2 relaxation of a molecule in VASP, with the learned potential PET-MAD-S choosing the steps (16 atoms): 193 s on 32 vCPUs (AMD EPYC).", "single points of a molecule in VASP, in rev-vdW-DF2, optB88-vdW, BEEF-vdW (16 atoms): 269 s on 32 vCPUs (AMD EPYC).", "single points of a molecule in VASP, in r²SCAN+rVV10 (16 atoms): 218 s on 32 vCPUs (AMD EPYC).", "rev-vdW-DF2 relaxation of a molecule in VASP, with the learned potential PET-MAD-S choosing the steps (2 atoms): 160 s on 8 vCPUs (AMD EPYC).", "single points of a molecule in VASP, in rev-vdW-DF2, optB88-vdW, BEEF-vdW (2 atoms): 206 s on 8 vCPUs (AMD EPYC).", "single points of a molecule in VASP, in r²SCAN+rVV10 (2 atoms): 183 s on 8 vCPUs (AMD EPYC).", "search over packings with the learned potential PET-MAD-S and D3, 2 runs (70 to 86 atoms): 277 to 427 s each on 32 vCPUs (Intel Xeon).", "rev-vdW-DF2 relaxation in VASP, with the learned potential PET-MAD-S choosing the steps, 9 runs (56 to 86 atoms): 791 to 4,802 s each on 32 vCPUs (AMD EPYC).", "rev-vdW-DF2 relaxation in VASP, with the learned potential PET-MAD-S choosing the steps, 8 runs (24 to 40 atoms): 865 to 2,972 s each on 16 vCPUs (AMD EPYC, Intel Xeon).", "single points in VASP, in rev-vdW-DF2, optB88-vdW, BEEF-vdW, 4 runs (56 to 86 atoms): 1,695 to 4,929 s each on 32 vCPUs (AMD EPYC, Intel Xeon).", "single points in VASP, in rev-vdW-DF2, optB88-vdW, BEEF-vdW, 4 runs (24 to 40 atoms): 2,056 to 4,457 s each on 16 vCPUs (AMD EPYC).", "single points in VASP, in r²SCAN+rVV10, 6 runs (24 to 86 atoms): 2,688 to 14,109 s each on 32 vCPUs (AMD EPYC).", "single points in VASP, in rev-vdW-DF2, with spin, 2 runs (70 to 86 atoms): 577 to 2,381 s each on 32 vCPUs (AMD EPYC, Intel Xeon).", "search over packings with the learned potential PET-MAD-S and D3 (39 atoms): 152 s on 16 vCPUs (Intel Xeon).", "single points in VASP, in rev-vdW-DF2, with spin (39 atoms): 591 s on 16 vCPUs (AMD EPYC)."]}